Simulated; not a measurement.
{"property": "structure and energy of a dislocation's core", "host": "GaSb", "host_structure": "zinc-blende", "dislocation": "90° Shockley partial", "burgers_vector": "1/6⟨112⟩, 2.50 Å long", "line": "⟨110⟩", "glide_plane": "{111}", "form": "glide set, with the single-period reconstruction", "series": "The 90° Shockley partial by host and by form, and the dislocations of GaSb.", "cell": "A periodic cell of 288 atoms, 8.7 Å long along the line, has two straight dislocations of opposite sign, joined by a ribbon of intrinsic stacking fault. Each lies 21 Å from the nearest other, and the cell was strained to cancel its mean stress, except along the line. The two cores are chemically unlike, and can carry opposite charges, which shifts each one's electrostatic potential.", "method": "Plane-wave PAW DFT, at 0 K, with no vibrations or spin–orbit coupling. Every run has a cutoff of 330 eV (the middle of its fade, and below the program's default for many elements), with the DFT code's larger frozen core for Sb, and Gaussian smearing of 0.01 eV. r²SCAN relaxed the structures, at its own lattice. The values in HSE06 and a dielectric-dependent r²SCAN hybrid (6.4% exact exchange, which is 1/ε∞ in r²SCAN) are single points on those. Each supercell's energy follows the DFT code's search for lower electronic states, magnetic ones included. Forces are under 0.005 eV/Å on a 1×1×2 k-mesh that is shifted by a quarter step. The final energies and bands are on Γ-centred meshes, of 1×1×6 in r²SCAN, and 1×1×4 in HSE06 and the dielectric-dependent r²SCAN hybrid.", "search": "Classical potentials, fitted to other crystals of this sort or to this one, relaxed 708 starts from elasticity, some after heating. DFT relaxed 3 of their low or well-known forms. The learned potential PET-MAD then relaxed 320 random leaps from the lowest, and DFT relaxed 2 of its other forms. Only neutral, stoichiometric cells of this period were tried.", "definition": "Energies are for each Å of one dislocation, as the mean of the two. The excess is over the same atoms in the perfect crystal, and depends on this cell. The core's energy is that less the array's anisotropic elastic energy and the fault's, such that a lone dipole of width d along x has 2 E_core + 2 K ln(d/b) + γd. So it depends on the choice of b as the core's radius. The excess volume is the cell's over the crystal's for the same atoms, at the crystal's length along the line. Forms are compared by the core's energy, with r²SCAN's elastic and fault energies in every method.", "known_errors": "This kind of calculation missed its check against measurements. Only 4 of 11 HSE06 level depths were within a factor of 1.5 (median error 61%), and those of partials in CdTe, ZnSe and GaN, which charge each other in these cells, were 680–850% too deep. r²SCAN matched 9 of 11 imaged forms, no better than guessing, missing AlN's edge and GaN's mixed core. Two spacings in CdTe were 1% and 11% too wide. Energies and bond lengths are unchecked. For the lowest forms of 12 partials and Lomer dislocations, a cell with 1.8 times the atoms changed the core's energy by 0.005 eV/Å (2%) on average, and the array's HSE06 gap by 0.05 eV (5%). Split and metallic cores can change several times as much. In 19 random cases, twice as many leaps from another seed found a lower form twice, by up to 0.015 eV/Å (4%), and once missed the first search's, by 0.07 eV/Å (12%). In 58 tests of r²SCAN, PBEsol and RPBE on small cells, these settings gave forces within 0.5% of those at 600 eV with the default cores.", "doubts": ["Some of these results are doubtful; see the notes after them."], "excess_energy_eV_per_ang": {"r²SCAN": 0.449, "HSE06": 0.474, "dielectric-dependent r²SCAN hybrid": 0.47}, "agreement": "They span 0.025 eV/Å, or 5% of their mean size.", "in_r²SCAN": {"core_energy_eV_per_ang": 0.13, "elastic_energy_eV_per_ang": 0.29, "prefactor_K_eV_per_ang": 0.142, "fault_energy_mJ_per_m2": 41, "excess_volume_ang3_per_ang": -0.1, "crystal": {"lattice_ang": {"a": 6.134}, "stiffness_GPa": {"C11": 87, "C12": 37, "C44": 44}}}, "forms": {"energy_over_r²SCAN's_lowest_form_eV_per_ang": {"glide set, with the double-period reconstruction": {"r²SCAN": 0.0, "HSE06": 0.0, "dielectric-dependent r²SCAN hybrid": 0.0}, "glide set, with the single-period reconstruction": {"r²SCAN": 0.025, "HSE06": 0.043, "dielectric-dependent r²SCAN hybrid": 0.034}}, "agreement": "No method puts another form more than 0.005 eV/Å below r²SCAN's lowest.", "starts_that_gave_no_form_of_their_own": {"glide set, unreconstructed": "It became like the form: glide set, with the single-period reconstruction."}}, "Kohn_Sham_levels": {"about": "In eV above the perfect crystal's valence edge, as the potential at the atoms farthest from the cores places it, and at the mesh's k-points. They include the shifts from the array's strain and its fault. Where has_gap is false, bands overlap or are partly filled. bands has up to four filled and four empty ones that reach into the gap (in a magnetic cell each is one spin's), each as its lowest and highest level, its filling, and at its end nearest mid-gap its shares within 2.3 bonds of the Sb core and the Ga core (where an even spread gives 0.12).", "r²SCAN": {"crystal's_gap": 0.42, "highest_filled_level": 0.04, "lowest_empty_level": 0.03, "has_gap": false}, "HSE06": {"crystal's_gap": 0.78, "highest_filled_level": 0.04, "lowest_empty_level": 0.09, "has_gap": true, "sum_of_the_moments'_sizes_muB": 0.86, "bands": [[0.09, 0.7, 0.0, 0.08, 0.22], [0.13, 0.51, 0.0, 0.03, 0.58], [0.51, 0.92, 0.0, 0.87, 0.0], [0.7, 1.04, 0.0, 0.86, 0.0]]}, "dielectric-dependent r²SCAN hybrid": {"crystal's_gap": 0.7, "highest_filled_level": 0.04, "lowest_empty_level": 0.13, "has_gap": false, "sum_of_the_moments'_sizes_muB": 0.84}}, "structure_in_r²SCAN": {"about": "z is along the line, and y normal to {111}. The atoms nearest to a core are given as element, x, y and z in Å from its middle, and Löwdin charge in e (less the cell's mean). Atoms count as bonded within 1.2 times the crystal's bond, and like ones that share no unlike neighbour within 1.22 times their covalent radii's sum and 1.4 bonds (1.5 if both lack a neighbour). A core is named after the element of most of its oddly bonded atoms.", "cell_ang": [[21.23, -21.31, -0.08], [23.71, 21.31, -0.1], [0.0, 0.0, 8.67]], "Sb core": {"period_ang": 4.34, "in_8.67_ang_of_line": {"rings_of_3_4_5_or_7_atoms": {"5": 2, "7": 6}, "atoms_without_their_four_usual_neighbours": {"Sb bonded to 3 Ga and 1 Sb": 4}}, "shortest_and_longest_bonds_ang": {"Ga–Sb": [2.6, 2.76], "Sb–Sb": [3.1, 3.1]}, "least_and_greatest_bond_angle_deg": [87, 144], "least_and_greatest_Voronoi_volume_percent_over_the_crystal's": [-5.2, 6.3], "electron's_potential_energy_around_it_over_the_far_atoms'_eV": 0.0, "atoms": ["Sb -1.02 -0.50 1.97 0.16", "Sb -1.02 -0.50 6.31 0.16", "Sb 1.59 -0.49 0.29 0.17", "Sb 1.59 -0.49 4.63 0.17", "Ga -2.22 0.52 4.19 -0.21", "Ga -2.22 0.52 8.53 -0.21", "Ga 2.76 0.53 6.75 -0.21", "Ga 2.76 0.53 2.41 -0.21", "Ga -1.50 -3.09 2.11 -0.24", "Ga -1.50 -3.09 6.45 -0.24", "Sb -1.76 3.17 4.33 0.20", "Sb -1.76 3.17 8.66 0.20", "Ga 2.03 -3.09 0.10 -0.24", "Ga 2.03 -3.09 4.44 -0.24", "Sb 2.27 3.17 6.60 0.20", "Sb 2.27 3.17 2.26 0.20", "Ga 0.88 3.98 4.41 -0.19", "Ga 0.88 3.98 0.07 -0.19", "Sb -0.38 -4.07 8.63 0.23", "Sb -0.38 -4.07 4.29 0.23", "Sb -4.80 -0.29 4.25 0.22", "Sb -4.80 -0.29 8.59 0.22"]}, "Ga core": {"period_ang": 4.34, "in_8.67_ang_of_line": {"rings_of_3_4_5_or_7_atoms": {"5": 2, "7": 6}, "atoms_without_their_four_usual_neighbours": {"Ga bonded to 1 Ga and 3 Sb": 4}}, "shortest_and_longest_bonds_ang": {"Ga–Sb": [2.6, 2.75], "Ga–Ga": [2.53, 2.53]}, "least_and_greatest_bond_angle_deg": [95, 135], "least_and_greatest_Voronoi_volume_percent_over_the_crystal's": [-5.7, 6.0], "electron's_potential_energy_around_it_over_the_far_atoms'_eV": 0.08, "atoms": ["Ga 1.05 0.46 1.50 -0.20", "Ga 1.05 0.46 5.84 -0.20", "Ga -1.32 0.44 4.97 -0.20", "Ga -1.32 0.44 0.63 -0.20", "Sb 2.28 -0.55 3.74 0.22", "Sb 2.28 -0.55 8.07 0.22", "Sb -2.54 -0.57 2.74 0.22", "Sb -2.55 -0.57 7.08 0.22", "Sb 1.62 3.02 2.01 0.21", "Sb 1.62 3.02 6.34 0.21", "Sb -1.94 2.99 0.08 0.21", "Sb -1.94 2.99 4.42 0.21", "Ga 1.91 -3.18 4.16 -0.20", "Ga 1.91 -3.18 8.50 -0.20", "Ga -2.11 -3.18 2.27 -0.20", "Ga -2.11 -3.18 6.61 -0.20", "Ga 0.47 3.98 8.54 -0.23", "Ga 0.47 3.98 4.20 -0.23", "Sb -0.71 -3.99 0.06 0.20", "Sb -0.71 -3.99 4.40 0.20", "Ga 4.85 0.24 3.99 -0.21", "Ga 4.85 0.24 8.33 -0.21", "Ga -3.12 3.90 2.23 -0.22", "Ga -3.12 3.90 6.57 -0.22"]}}, "notes_on_the_results": {"doubts": ["In r²SCAN this cell has little or no gap, so its energy and structure may depend on the few k-points along the line, and a hybrid's gap or moments there can be false.", "The DFT code warned of gap_may_close in HSE06.", "The DFT code warned of uneven_filling in the dielectric-dependent r²SCAN hybrid."]}, "run_times": ["r²SCAN relaxations of a clean dipole's atoms and cell, in the DFT code, 2 runs (288 atoms): 65 to 67 s each on one H200.", "r²SCAN band edges of a clean dipole, in the DFT code, 2 runs (288 atoms): 102 to 182 s each on 16 vCPUs (AMD EPYC).", "r²SCAN band edges of a clean dipole, in the DFT code (288 atoms): 56 s on one H100.", "r²SCAN single point of a clean dipole, with a search for lower electronic states, in the DFT code (288 atoms): 59 s on one H200.", "HSE06 single point of a clean dipole, with a search for lower electronic states, in the DFT code (288 atoms): 74 s on one H200.", "dielectric-dependent r²SCAN hybrid single point of a clean dipole, with a search for lower electronic states, in the DFT code (288 atoms): 147 s on one H200.", "r²SCAN relaxations of the stacking fault alone, in the DFT code (12 atoms): 119 s on 8 vCPUs (AMD EPYC).", "a search for other forms of the cores, with the learned potential PET-MAD, 2 runs (288 atoms): 344 to 364 s each on 16 vCPUs (Intel Xeon).", "r²SCAN single point of the perfect supercell, with a search for lower electronic states, in the DFT code (288 atoms): 39 s on one H100.", "HSE06 single point of the perfect supercell, with a search for lower electronic states, in the DFT code (288 atoms): 43 s on one H200.", "dielectric-dependent r²SCAN hybrid single point of the perfect supercell, with a search for lower electronic states, in the DFT code (288 atoms): 51 s on one H200.", "r²SCAN relaxations of a clean dipole's atoms and cell, in the DFT code, 2 runs (288 atoms): 49 to 54 s each on one H100."]}